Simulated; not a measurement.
{"formula": "Mg2NbB6", "space_group": "P6/mmm", "property": "plasma frequency and Fermi velocity", "method": {"name": "r²SCAN", "program": "The DFT code and BoltzTraP2 26.3.1", "known_error": "In our tests on 28 metals, its plasma frequencies missed the measured ones by 13% in the median and were mostly too high, most of all in the magnets Fe and FeSn, at 1.7 and 2.6 times the measured."}, "notes": ["BoltzTraP2 interpolated the bands from 1220 irreducible k-points. The sums over the Fermi surface are at 300 K, without spin–orbit coupling. The plasma frequency is Drude's, unscreened. All electrons are taken to have one mean free path λ, which isn't calculated. Correlations that make electrons heavier are left out."], "caution": "Some of these results are doubtful; see the notes after them.", "structure": {"cell": {"a": 5.339, "c": 3.39}, "sites": [["Mg", "2c", "1/3", "2/3", 0], ["Nb", "1a", 0, 0, 0], ["B", "6k", 0.3309, 0, 0.5]], "relaxed_in": "r²SCAN", "starting_structure": "a guess, made by putting other elements into another crystal's structure, and relaxing or resizing it with learned potentials"}, "values": {"plasma_frequency_eV": 4.27, "rms_fermi_velocity_1e5_m_per_s": 6.64, "resistivity_times_mean_free_path_1e-16_ohm_m2": 18.7, "lowest_plasma_frequency_eV": 1.95, "highest_plasma_frequency_eV": 6.86, "resistivity_times_mean_free_path_along_best_axis_1e-16_ohm_m2": 7.55, "resistivity_times_mean_free_path_along_worst_axis_1e-16_ohm_m2": 71.4}, "ground_state": {"method": "r²SCAN", "program": "dft", "energy_above_hull_meV_per_atom": 0, "magnetic_order": "none"}, "notes_on_the_results": {"notes": ["The plasma frequency is 1.95 eV in the ab plane and 6.86 along c, with a root mean square of 4.27. On their own k-mesh, these sums have 0.15 states per eV and atom at the Fermi level.", "The resistivity times λ is 71.4 × 10⁻¹⁶ Ω m² in the ab plane and 7.55 along c, with a harmonic mean of 18.7.", "Its free electrons move almost only along one direction. Such a metal often opens a gap by a Peierls distortion, which needs a larger cell or less symmetry than the relaxation allows."]}, "run_times": {"this_property": ["r²SCAN single point with band energies, 2 runs (9 atoms, 768 k-points): 11 s (bands at 96 k-points) and 12 s (bands at 190 k-points) on 4 vCPUs (AMD EPYC).", "r²SCAN single point with band energies, 5 runs (9 atoms, 768 k-points): from 5 s (bands at 320 k-points) to 11 s (bands at 1,220 k-points) on 16 vCPUs (AMD EPYC), summing to 42 s.", "BoltzTraP2, band interpolation and Boltzmann transport, 4 runs (9 atoms, 3 bands): from 4 s (96 irreducible k-points) to 15 s (1,220 irreducible k-points) on 4 vCPUs (Intel Xeon), summing to 29 s.", "Together these used 15 vCPU-minutes."]}}